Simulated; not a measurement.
{"series": "Adsorption of compounds of Ta on fluorinated bixbyite Y₂O₃(111), with 3.1 bridging F per nm²", "what_changes": "the ligands", "about": "These values are gathered from the members' own records, and the series may have further members that aren't given here. A pair of members is compared in the methods that have both. The methods disagree on it if two put it in opposite orders, each by more than any stated margin, and it's otherwise too close to tell if one is within that margin. Signs are counted likewise. A percentage is null where the mean size is within the margin. Agreement between methods doesn't show that they're right.", "quantities": [{"quantity": "adsorption energy, in eV", "methods_and_checks": ["Plane-wave PAW DFT, with one adsorbate in a periodic slab's cell. A learned potential proposed the poses, r²SCAN+rVV10 relaxed the best, and the other functionals took its lowest structure, which they relaxed again on metals and left as it was elsewhere, so another form may be lower in them. Each value is for the lowest structure found in which the adsorbate stays whole, counted from the clean slab and the free adsorbate, and is negative for binding. A member that reacted in every start, or in effect in its lowest structure, is missing. Reactions weren't searched for and no barrier was calculated, so a member with no remark on a lower product may be only metastable too. Members can also differ in their cell, as each one's coverage shows, and unlike surfaces in their slab's thickness and in how fully they're ended."], "members": [{"member": "TaCl5", "note": "0.5 per nm²; Ta bonded to the surface's O at 1.91 Å; its class is unchecked against measurements", "r²SCAN+rVV10": -3.24, "rev-vdW-DF2": -2.74, "RPBE-D3": -2.5, "HSE06-D3": -3.51, "ωB97M-V": -3.4}, {"member": "Ta(NMe2)5", "note": "0.5 per nm²; Ta bonded to the surface's F at 2.27 Å; its class is unchecked against measurements", "r²SCAN+rVV10": -1.38, "rev-vdW-DF2": -0.95, "RPBE-D3": -1.08, "HSE06-D3": -1.66, "ωB97M-V": -1.51}, {"member": "Ta(NtBu)(NEt2)3", "note": "0.5 per nm²; Ta bonded to the surface's F at 2.25 Å, with 1 Y–F bond of the slab opened; its class is unchecked against measurements", "r²SCAN+rVV10": -1.81, "rev-vdW-DF2": -1.29, "RPBE-D3": -1.49, "HSE06-D3": -2.13, "ωB97M-V": -1.96}], "agreement": {"margin": 0.05, "all methods": {"on_each_member's_sign": {"agree": 3, "disagree": 0}, "on_each_pair's_order": {"agree": 3, "disagree": 0}}, "rev-vdW-DF2 against r²SCAN+rVV10": {"on_each_member's_sign": {"agree": 3, "disagree": 0}, "on_each_pair's_order": {"agree": 3, "disagree": 0}, "mean_difference": 0.483, "mean_absolute_difference_as_percent_of_the_mean_size": 22.6, "mean_absolute_difference_in_changes_between_members_as_percent_of_their_mean_size": 4.8}, "RPBE-D3 against r²SCAN+rVV10": {"on_each_member's_sign": {"agree": 3, "disagree": 0}, "on_each_pair's_order": {"agree": 3, "disagree": 0}, "mean_difference": 0.453, "mean_absolute_difference_as_percent_of_the_mean_size": 21.2, "mean_absolute_difference_in_changes_between_members_as_percent_of_their_mean_size": 23.7}, "HSE06-D3 against r²SCAN+rVV10": {"on_each_member's_sign": {"agree": 3, "disagree": 0}, "on_each_pair's_order": {"agree": 3, "disagree": 0}, "mean_difference": -0.29, "mean_absolute_difference_as_percent_of_the_mean_size": 13.5, "mean_absolute_difference_in_changes_between_members_as_percent_of_their_mean_size": 2.7}, "ωB97M-V against r²SCAN+rVV10": {"on_each_member's_sign": {"agree": 3, "disagree": 0}, "on_each_pair's_order": {"agree": 3, "disagree": 0}, "mean_difference": -0.147, "mean_absolute_difference_as_percent_of_the_mean_size": 6.8, "mean_absolute_difference_in_changes_between_members_as_percent_of_their_mean_size": 1.6}}}]}